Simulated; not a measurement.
{"series": "Thermal ALD from TiCl4 and AlI3 and then H2", "what_changes": "the film or its face", "about": "These values are gathered from the members' own records, and the series may have further members that aren't given here. A pair of members is compared in the methods that have both. The methods disagree on it if two put it in opposite orders, each by more than any stated margin, and it's otherwise too close to tell if one is within that margin. Signs are counted likewise. A percentage is null where the mean size is within the margin. Agreement between methods doesn't show that they're right.", "quantities": [{"quantity": "the width of the film's window of self-limited growth up to 400 °C, in K (25 for each temperature in it)", "methods_and_checks": ["Our own mean-field simulations of thermal ALD on one face of the film, every 25 °C from 50 to 650 °C, with rate constants from plane-wave DFT: rev-vdW-DF2's structures and vibrations, and each functional's single points. Doses are 10 Pa of the precursor for 2 s and 100 Pa of each co-reactant for 10 s. optB88-vdW is close kin to rev-vdW-DF2, and RPBE has no dispersion, which can give a molecule a false barrier to landing. The model has only the film's own surface and buries free carbon only where a quantity says so, so it can miss the decomposition that ends a real window. It assumes that by-products never return, so that an uphill cycle can run, that a dose of Si or B limits itself, and that just one layer of a compound film can react in a cycle, and mixes freely. It also assumes that H and a co-reactant's own species don't crowd the precursor's, though in DFT's layers they do. Many windows rest on that, so a note gives rev-vdW-DF2's value with shared crowding where it differs. Each cycle has its own list of steps, whose choice can change a carbon-bearing precursor's growth hundreds of times, and decide whether there is any. A full layer can jam, since a step's products need their whole size in it, which can give a false lack of growth. Growth can be very sensitive to those sizes: making one residue 7% smaller cut one cycle's a hundredfold, and giving fragments that differ only in H their own sizes, in place of one, moved some onsets by over 200 K, in several functionals alike. Growth counts as the film's where it's near its composition, the precursor doesn't go on depositing with its residues, and no one foreign solid stays favoured, with over one atom a nm² of its foreign elements on the face, through all the doses (in unlimited growth, the precursor's) of the last cycle, or of most of the last ones where they swing. One usually is after some dose, so a real film may be impure. Growth doesn't count as self-limited where a longer dose of the precursor, or of a co-reactant with Al or Zn, was found to raise the deposit steeply, to several layers. All four functionals put every checked deposition from a halide, a carbonyl or RuO4 too far uphill, by about half of its enthalpy's mean size, so a lack of growth, or etching, may be false even where they agree. This model missed our pass mark against published processes (70% of each outcome right, and temperatures within 50 K, better than guessing their median and 75% in order). So did an earlier version, whose cases guided its changes. It ran at its own doses, on flat faces, and is fitted to no case, but wasn't built blind to any. Growth counted, self-limited or not, at any temperature that the paper tried, unless one foreign solid stayed favoured. The figures are rev-vdW-DF2's. Its new cases are too few for a pass. Of 6 processes that grew the metal, it grew it in 3, but all of those are just old cases with one more dose. In 6 that grew an oxide or a nitride, it grew no metal, but nothing else either. For 7 precursors, its temperatures of decomposition were a mean 219 K from the published ones (42% of the absolute temperature; +162 K with its sign), or 120 K (23%; +40 K) if their carbon can become graphite, against 85 K for guessing their median. Many of the published ones are only upper bounds, and one is disputed. On the old cases, which are no test of the changes, it grew the metal in 19 of the 24 that did (RPBE in 4, and rev-vdW-DF2 in 2 if every adsorbate crowds every other), and wrongly in 3 of the 11 that didn't. It was off by 78 K (16%; +58 K) in 18 lowest reported temperatures of growth, against 47 K for guessing, and by 267 K (50%; +255 K) in 8 of decomposition, or 126 K (24%; +37 K) with graphite, against 86 K. Temperatures outside 50 to 650 °C count as those ends, and without graphite 9 of the 15 precursors didn't decompose below 650 °C. Most of the processes that grew the metal burn the ligands of Ru, Rh or Ir, and none confirms the model's growth from a chloride, or of a silicide or an aluminide. The model also missed our pass mark on published processes for Co, Cu, Ni, Pt, W and four nitrides, with no silicide or aluminide among them. They were listed beforehand, but the model was then changed after runs on closely related cycles, and a few weren't calculated. In rev-vdW-DF2 it grew the metal in 13 of 15 that did (7 if every adsorbate crowds every other, and 4 in RPBE), though two of those were only a Cu precursor's own decomposition. The count stayed at 13 until more of nitrogen's steps were added, which made it 14, but that came after these results had been seen, so the gain is no test. It grew the metal in just 2 of 12 more that had been set aside as poorer tests. It grew a conducting nitride in 2 of 10 that did, and only from 450 °C. Of 28 that gave an oxide, another nitride or nothing, it wrongly grew the conductor in 11 (4 with that crowding), and nothing in 14. With O₂ or O₃ as the only co-reactant, all 12 processes of Co, Cu, Ni and W really gave oxides, but it gave the metal in 7. It was off by a mean 122 K (23% of the absolute temperature; +89 K with its sign) in 11 lowest reported temperatures of growth, most of all on the nitrides, against 79 K for guessing their median. In 11 temperatures of decomposition, many only bounds and none on Cu or Ni, it was off by 264 K (51%; +264 K), or 135 K (26%; +84 K) with graphite, against 66 K. Those figures count as 650 °C the 2 that didn't grow below that, and the 7 that didn't decompose (1 with graphite)."], "members": [{"member": "Al₃Ti(110)", "note": "TiCl3 leaves as fast as its vapour pressure in the model allows at 175 to 200 °C in rev-vdW-DF2; 200 to 275 °C in r²SCAN+rVV10; 225 to 300 °C in optB88-vdW. That rate is an upper bound, and the pressure can be several powers of ten off, so any etching, onset or end of growth there is unsure. In rev-vdW-DF2 at 300 to 400 °C a dose converts or removes nearly all of the main solid in the one layer within reach, so with a deeper reach it might go on.", "rev-vdW-DF2": 0.0, "r²SCAN+rVV10": 0.0, "optB88-vdW": 0.0, "RPBE": 0.0}, {"member": "γ-TiAl(110)", "note": "TiCl3 leaves as fast as its vapour pressure in the model allows at 175 to 200 °C in rev-vdW-DF2; 200 to 275 °C in r²SCAN+rVV10; 225 to 300 °C in optB88-vdW. That rate is an upper bound, and the pressure can be several powers of ten off, so any etching, onset or end of growth there is unsure. In rev-vdW-DF2 at 300 to 400 °C a dose converts or removes nearly all of the main solid in the one layer within reach, so with a deeper reach it might go on. Near or below the simulated amounts of Cl* and I*, DFT's layers rebuild the face or react, so their saturation is unsure, and a real face may go on reacting.", "rev-vdW-DF2": 0.0, "r²SCAN+rVV10": 0.0, "optB88-vdW": 0.0, "RPBE": 0.0}], "agreement": {"margin": 25.0, "all methods but RPBE": {"on_each_member's_sign": {"agree": 0, "disagree": 0, "too_close_to_tell": 2}, "on_each_pair's_order": {"agree": 0, "disagree": 0, "too_close_to_tell": 1}}, "all methods": {"on_each_member's_sign": {"agree": 0, "disagree": 0, "too_close_to_tell": 2}, "on_each_pair's_order": {"agree": 0, "disagree": 0, "too_close_to_tell": 1}}, "r²SCAN+rVV10 against rev-vdW-DF2": {"on_each_member's_sign": {"agree": 0, "disagree": 0, "too_close_to_tell": 2}, "on_each_pair's_order": {"agree": 0, "disagree": 0, "too_close_to_tell": 1}, "mean_difference": 0.0, "mean_absolute_difference_as_percent_of_the_mean_size": null, "mean_absolute_difference_in_changes_between_members_as_percent_of_their_mean_size": null}, "optB88-vdW against rev-vdW-DF2": {"on_each_member's_sign": {"agree": 0, "disagree": 0, "too_close_to_tell": 2}, "on_each_pair's_order": {"agree": 0, "disagree": 0, "too_close_to_tell": 1}, "mean_difference": 0.0, "mean_absolute_difference_as_percent_of_the_mean_size": null, "mean_absolute_difference_in_changes_between_members_as_percent_of_their_mean_size": null}, "RPBE against rev-vdW-DF2": {"on_each_member's_sign": {"agree": 0, "disagree": 0, "too_close_to_tell": 2}, "on_each_pair's_order": {"agree": 0, "disagree": 0, "too_close_to_tell": 1}, "mean_difference": 0.0, "mean_absolute_difference_as_percent_of_the_mean_size": null, "mean_absolute_difference_in_changes_between_members_as_percent_of_their_mean_size": null}}}]}